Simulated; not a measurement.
{"material": "P4₂/mnm MgF₂(110) on I-42m Cu₂CdSnTe₄(001)", "family": "junctions of semiconductors and insulators", "design": {"substrate": "Cu2CdSnTe4", "film": "MgF2", "fit": 1}, "method": "One abrupt interface between two stoichiometric slabs in vacuum, at 0 K, with the film strained to the substrate. Indices are on the axes of each space group's standard setting. Each crystal was relaxed beforehand in r²SCAN+rVV10 in VASP. The learned potential PET-MAD ranked its faces and endings, and with D3 chose the arrangement, and but for magnetic metals and some other magnets set the film's thinning and inner displacements and each slab's far face, which DFT holds as they are. r²SCAN+rVV10 in our DFT code (PAW, 480 eV, dipole correction) relaxed up to 6 Å on each side of the interface, and the same atoms of each slab alone, for up to three pairs of endings. The values are those of the pair with the highest work of separation less the cost of its two cuts, which is the potential's less what the bare slabs gain in DFT. Band edges are those of the unstrained bulk crystals in HSE06, plus any spin–orbit shift from r²SCAN in VASP, lined up by the atoms' potentials in each slab's middle, and followed to the interface along any field there.", "check_against_measurements": {"summary": "The valence offsets were compared with published measurements on 103 pairs, whatever face was measured, and the conduction offsets on 40, many of them derived from measured gaps. They were 0.91 and 0.93 eV off (root mean square). Half of the valence offsets were within 0.38 eV, but 19 missed by over 1 eV, and the worst by 3.9 eV. Sorted afterwards, those with a face that is said to be made neutral by a partly filled plane, or with a warning of a field, did no better than predicting no change, and those with a gap of over 6 eV were about 1.2 eV off. The work and the dipole are unchecked. About a fifth of the library was added after this comparison: most of its magnets, ordered alloys and semimetals, every crystal of over 24 atoms, and those with Pr, Nd or a noble gas.", "properties": {"valence offset": {"bar": "missed, with a mean error in a change of 0.92 eV, against a bar of 0.35 and 1.76 for predicting no change", "least_change_taken_as_resolved": "0.95 eV"}, "conduction offset": {"bar": "missed, with a mean error in a change of 0.70 eV, against a bar of 0.35 and 1.42 for predicting no change", "least_change_taken_as_resolved": "0.95 eV"}}}, "warnings": ["Spin–orbit coupling may close or invert Cu₂CdSnTe₄'s gap, which these edges don't allow for, so they may be out by a few tenths of an eV.", "Nothing tests how far the two crystals would react in time, or whether this interface could be grown. Other faces, endings or oxygen contents can give very different values."], "caution": "Some of these results are doubtful; see the notes after them.", "substrate": {"formula": "Cu2CdSnTe4", "space_group": "I-42m", "lattice_lengths_A": [6.214, 6.214, 12.35], "face": "(001)", "cells_in_the_ending": 1, "outer_planes_before_relaxing": "Cu, Te₂ at 1.3 Å (the cut goes through a plane of Cu₂, and leaves it partly filled, with Cu)", "on_the_relaxed_bare_face": "each element's outermost atom lies at a depth of 0.0 Å for Te, 0.0 Å for Cu, 1.7 Å for Cd and 1.8 Å for Sn", "hse06_gap_eV": 0.51, "r2scan_rvv10_gap_without_spin_orbit_coupling_eV": 0.17, "spin_orbit_coupling_included": true, "bare_ionisation_energy_eV": 4.87, "bare_electron_affinity_eV": 4.36}, "film": {"formula": "MgF2", "space_group": "P4_2/mnm", "lattice_lengths_A": [4.586, 4.586, 3.027], "face": "(110)", "cells_in_the_ending": 1, "outer_planes_before_relaxing": "F, Mg₂F₂ at 1.3 Å, F at 2.6 Å", "on_the_relaxed_bare_face": "each element's outermost atom lies at a depth of 0.0 Å for F and 1.1 Å for Mg", "note": "The lattice lengths are the unstrained crystal's, and the bare levels the strained film's.", "hse06_gap_eV": 9.63, "r2scan_rvv10_gap_without_spin_orbit_coupling_eV": 8.14, "spin_orbit_coupling_included": false, "bare_ionisation_energy_eV": 11.25, "bare_electron_affinity_eV": 1.62}, "fit": "2 cells of MgF₂(110) on 1 of Cu₂CdSnTe₄(001), with [1-10] along [100], in 38.6 Å² and 104 atoms; the film is strained by +2.6% and −4.2% in the plane and −0.4% along its normal", "values": {"valence_offset_eV": -6.74, "conduction_offset_eV": 2.38, "work_of_separation_J_per_m2": 0.31, "shortest_distance_across_A": 2.28, "interface_dipole_eV": -0.36, "alignment": "straddling (type I), with the lower conduction edge in Cu₂CdSnTe₄ and the higher valence edge in Cu₂CdSnTe₄"}, "standard_errors": {}, "definitions": {"valence_offset_eV": "The film's valence edge less the substrate's.", "conduction_offset_eV": "The film's conduction edge less the substrate's.", "work_of_separation_J_per_m2": "The energy to part the interface into two relaxed slabs, with the film still strained.", "shortest_distance_across_A": "The shortest distance between an atom of the substrate and one of the film.", "interface_dipole_eV": "How far joining raises the film's levels against the substrate's, from where a common vacuum level puts them."}, "search": ["the learned potential PET-MAD, with D3's dispersion, relaxed 32 placings, and has a work of separation of 0.34 J/m² for this one", "Cu₂CdSnTe₄ ends, before relaxing and in one cell of its face, in Cu, Te₂ at 1.3 Å (the cut goes through a plane of Cu₂, and leaves it partly filled, with Cu)", "MgF₂ ends, before relaxing and in one cell of its face, in F, Mg₂F₂ at 1.3 Å, F at 2.6 Å"], "other_endings": [], "bonding": "shortest distance across 2.28 Å (F–Cu, the film's atom first); contacts within 1.17 times their covalent radii and 0.7 Å of both atoms' shortest: none", "structure": {"cell_A": [[6.214, 0.0, 0.0], [0.0, 6.214, 0.0], [0.0, 0.0, 57.6]], "symbols": "Cu Te Te Cd Sn Te Te Cu Cu Te Te Cd Sn Te Te Cu Cu Te Te Cd Sn Te Te Cu Cu Te Te Cd Sn Te Te Cu F Mg Mg F F F F Mg Mg F F F F Mg Mg F F F F Mg Mg F F F F Mg Mg F F F F Mg Mg F F F F Mg Mg F F F F Mg Mg F F F F Mg Mg F F F F Mg Mg F F F F Mg Mg F F F F Mg Mg F F F", "substrate_atoms": 32, "positions_from_the_learned_potential_A": [[3.11, 0.03, 7.2], [4.88, 1.68, 7.19], [1.37, 4.56, 7.19], [3.1, 3.1, 8.9], [6.21, 6.21, 8.97], [1.55, 1.54, 10.71], [4.66, 4.67, 10.7], [0.0, 3.11, 12.03], [3.11, 0.0, 12.03], [1.57, 4.65, 13.37], [4.65, 1.57, 13.37], [0.0, 0.0, 15.12], [3.11, 3.11, 15.12], [4.65, 4.65, 16.87], [1.57, 1.57, 16.87], [3.11, 0.0, 18.21], [0.0, 3.11, 18.21], [4.67, 1.54, 19.54], [1.54, 4.67, 19.54], [3.11, 3.11, 21.3], [0.0, 0.0, 21.3], [1.54, 1.54, 23.05], [4.67, 4.67, 23.05], [0.0, 3.11, 24.38], [3.11, 0.0, 24.38], [1.53, 4.67, 25.71], [4.67, 1.56, 25.7], [6.2, 0.02, 27.57], [3.12, 3.13, 27.41], [4.47, 4.71, 29.2], [1.84, 1.44, 29.19], [6.16, 2.96, 29.53], [2.85, 2.49, 50.41], [5.95, 2.49, 48.99], [2.85, 0.94, 49.28], [4.78, 0.94, 49.2], [0.92, 0.94, 49.22], [2.84, 2.49, 47.86], [5.96, 2.49, 47.09], [2.85, 2.49, 45.9], [5.95, 0.94, 45.8], [1.63, 0.94, 45.85], [4.07, 0.94, 45.85], [5.95, 2.49, 44.57], [2.85, 2.49, 43.88], [5.95, 2.49, 42.61], [2.85, 0.94, 42.61], [4.74, 0.94, 42.61], [0.96, 0.93, 42.61], [2.85, 2.49, 41.34], [5.95, 2.49, 40.65], [2.85, 2.49, 39.38], [5.95, 0.94, 39.38], [1.63, 0.94, 39.38], [4.06, 0.93, 39.38], [5.95, 2.49, 38.11], [2.85, 2.49, 37.42], [5.95, 2.49, 36.13], [2.84, 0.94, 36.19], [4.73, 0.94, 36.11], [0.96, 0.94, 36.13], [2.85, 2.49, 34.88], [5.97, 2.5, 34.15], [2.89, 2.48, 32.98], [5.96, 0.93, 32.81], [1.67, 0.96, 32.79], [4.04, 0.9, 32.78], [5.87, 2.5, 31.65], [2.85, 5.6, 50.41], [5.95, 5.6, 48.99], [2.85, 4.05, 49.28], [4.78, 4.04, 49.2], [0.92, 4.04, 49.22], [2.84, 5.6, 47.86], [5.96, 5.6, 47.09], [2.85, 5.6, 45.9], [5.95, 4.04, 45.8], [1.63, 4.04, 45.85], [4.07, 4.04, 45.85], [5.95, 5.6, 44.57], [2.85, 5.6, 43.88], [5.95, 5.6, 42.61], [2.85, 4.04, 42.61], [4.74, 4.05, 42.61], [0.96, 4.04, 42.61], [2.85, 5.6, 41.34], [5.95, 5.6, 40.65], [2.85, 5.6, 39.38], [5.95, 4.04, 39.38], [1.63, 4.05, 39.38], [4.06, 4.04, 39.38], [5.95, 5.6, 38.11], [2.85, 5.6, 37.42], [5.96, 5.6, 36.14], [2.85, 4.04, 36.2], [4.73, 4.05, 36.11], [0.96, 4.04, 36.13], [2.82, 5.59, 34.88], [6.0, 5.6, 34.16], [2.82, 5.59, 32.98], [5.97, 4.07, 32.81], [1.68, 4.01, 32.72], [4.05, 4.07, 32.84], [6.03, 5.61, 31.64]], "relaxed_positions_A": [[3.11, 0.03, 7.2], [4.88, 1.68, 7.19], [1.37, 4.56, 7.19], [3.1, 3.1, 8.9], [6.21, 6.21, 8.97], [1.55, 1.54, 10.71], [4.66, 4.67, 10.7], [0.0, 3.11, 12.03], [3.11, 0.0, 12.03], [1.57, 4.65, 13.37], [4.65, 1.57, 13.37], [0.0, 0.0, 15.12], [3.11, 3.11, 15.12], [4.65, 4.65, 16.87], [1.57, 1.57, 16.87], [3.11, 0.0, 18.21], [0.0, 3.11, 18.21], [4.67, 1.54, 19.54], [1.54, 4.67, 19.54], [3.11, 3.11, 21.3], [0.0, 0.0, 21.3], [1.54, 1.54, 23.05], [4.67, 4.67, 23.05], [0.0, 3.11, 24.38], [3.11, 0.0, 24.38], [1.53, 4.67, 25.71], [4.68, 1.55, 25.71], [6.21, 0.02, 27.55], [3.11, 3.12, 27.4], [4.47, 4.72, 29.2], [1.83, 1.44, 29.22], [6.17, 2.98, 29.45], [2.86, 2.5, 50.42], [5.96, 2.49, 48.99], [2.86, 0.94, 49.29], [4.79, 0.94, 49.2], [0.92, 0.94, 49.22], [2.85, 2.49, 47.87], [5.96, 2.49, 47.09], [2.85, 2.49, 45.9], [5.96, 0.94, 45.8], [1.63, 0.94, 45.86], [4.07, 0.94, 45.86], [5.96, 2.49, 44.57], [2.85, 2.49, 43.88], [5.96, 2.49, 42.61], [2.85, 0.94, 42.61], [4.75, 0.94, 42.62], [0.96, 0.94, 42.61], [2.85, 2.49, 41.35], [5.96, 2.49, 40.65], [2.85, 2.49, 39.39], [5.96, 0.94, 39.39], [1.64, 0.94, 39.39], [4.07, 0.94, 39.38], [5.96, 2.49, 38.12], [2.85, 2.49, 37.43], [5.96, 2.49, 36.12], [2.85, 0.94, 36.17], [4.74, 0.93, 36.14], [0.96, 0.95, 36.15], [2.87, 2.49, 34.88], [5.95, 2.5, 34.16], [2.91, 2.49, 32.95], [5.97, 0.94, 32.79], [1.67, 0.98, 32.85], [4.04, 0.89, 32.8], [5.84, 2.5, 31.65], [2.86, 5.6, 50.42], [5.96, 5.6, 48.99], [2.86, 4.05, 49.29], [4.79, 4.05, 49.2], [0.92, 4.05, 49.22], [2.85, 5.6, 47.87], [5.96, 5.6, 47.09], [2.85, 5.6, 45.9], [5.96, 4.05, 45.8], [1.63, 4.05, 45.86], [4.07, 4.05, 45.86], [5.96, 5.6, 44.57], [2.85, 5.6, 43.88], [5.96, 5.6, 42.61], [2.85, 4.05, 42.61], [4.75, 4.05, 42.62], [0.96, 4.04, 42.61], [2.85, 5.6, 41.35], [5.96, 5.6, 40.65], [2.85, 5.6, 39.39], [5.96, 4.05, 39.39], [1.64, 4.05, 39.39], [4.07, 4.04, 39.38], [5.96, 5.6, 38.12], [2.85, 5.6, 37.43], [5.97, 5.6, 36.13], [2.85, 4.05, 36.17], [4.74, 4.05, 36.15], [0.97, 4.04, 36.15], [2.83, 5.6, 34.88], [5.99, 5.6, 34.17], [2.81, 5.6, 32.96], [5.97, 4.07, 32.78], [1.68, 4.0, 32.77], [4.05, 4.09, 32.85], [6.09, 5.62, 31.64]], "largest_force_eV_per_A": 0.036}, "notes_on_the_results": {"known_limit": "Our DFT code often warns that a k-mesh, which is shifted off Γ, lacks the crystal's symmetry. For 107 bulk crystals with that warning, the HSE06 gaps were within 0.1 eV of VASP's. Its effect on the slabs is untested. ", "warnings": ["Cu₂CdSnTe₄'s bare levels, and so the dipole, are those of its partly filled plane, and may be far from a real surface's. So may the line-up, where the crystals hardly bond.", "Alone, the slab of Cu₂CdSnTe₄ has rearranged, moving an atom of Cu by 1.3 Å, much as in the joined cell. Its bare levels are that slab's, and the work is measured against it."]}, "run_times": ["structure search with the learned potential PET-MAD and D3 (104 atoms): 149 s on 16 vCPUs (AMD EPYC).", "r²SCAN+rVV10 potentials and edges of a bulk crystal in our DFT code, 2 runs (6 to 8 atoms): 3 to 8 s each on 16 vCPUs (AMD EPYC).", "HSE06 band edges of a bulk crystal in our DFT code, 2 runs (6 to 8 atoms): 5 to 22 s each on 16 vCPUs (Intel Xeon).", "r²SCAN+rVV10 relaxation of a slab in our DFT code, 3 runs (32 to 104 atoms): 117 to 713 s each on 16 vCPUs (Intel Xeon).", "r²SCAN+rVV10 single point of a slab in our DFT code, 3 runs (32 to 104 atoms): 54 to 176 s each on 16 vCPUs (Intel Xeon)."]}